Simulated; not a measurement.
{"series": "Diffusion of Sb along grain boundaries of Cu (fcc)", "what_changes": "the boundary", "about": "These values are gathered from the members' own records, and the series may have further members that aren't given here. A pair of members is compared in the methods that have both. The methods disagree on it if two put it in opposite orders, each by more than any stated margin, and it's otherwise too close to tell if one is within that margin. Signs are counted likewise. A percentage is null where the mean size is within the margin. Agreement between methods doesn't show that they're right.", "quantities": [{"quantity": "activation energy in the easiest direction, in eV", "methods_and_checks": ["r²SCAN forms and saddles in the DFT code, from a learned potential's search, with the other methods as single points on those structures, scaled to their own lattices. They're at 0 K, with one defect in a small periodic cell. Each activation energy counts from the lowest state in its own cell, so a boundary that binds the mover can have a higher one than the crystal and still carry more. H, B, C, N and O were made to travel only as interstitials. This sort missed its lab check, of activation energies in metals. Differences between guests in one metal were off by 0.41 eV, or 148% of their measured size. Differences between metals' self-diffusion were off by 0.50 eV, or 54% of their measured size. Most guests' measurements are of the triple product, which includes segregation, and were compared with the route's top over the guest in the perfect crystal. The median of three of our higher-energy boundaries stood for a polycrystal. Each was taken in its easiest direction, though a real polycrystal needs the harder ones too."], "members": [{"member": "Σ3 (111)[1-10] symmetric tilt boundary", "r²SCAN": 1.6, "PBEsol": 1.71, "RPBE": 1.38}, {"member": "Σ11 (113)[1-10] symmetric tilt boundary", "r²SCAN": 1.3, "PBEsol": 1.39, "RPBE": 1.1}, {"member": "Σ5 (310)[001] symmetric tilt boundary", "note": "For Sb in place of Cu, with one Cu vacancy, at the boundary: in this narrow cell it can travel through its periodic image, by a closed row of displaced atoms or by leaving a part of itself behind, which is no lone defect's route. Such forms, and the hops whose proposed paths do so, were set aside. ", "r²SCAN": 1.36, "PBEsol": 1.41, "RPBE": 1.18}, {"member": "Σ5 (210)[001] symmetric tilt boundary", "note": "For Sb in place of Cu, with one Cu vacancy, at the boundary: in this narrow cell it can travel through its periodic image, by a closed row of displaced atoms or by leaving a part of itself behind, which is no lone defect's route. Such forms, and the hops whose proposed paths do so, were set aside. ", "r²SCAN": 1.15, "PBEsol": 1.25, "RPBE": 0.97}], "agreement": {"margin": 0.05, "all methods": {"on_each_member's_sign": {"agree": 4, "disagree": 0}, "on_each_pair's_order": {"agree": 5, "disagree": 0, "too_close_to_tell": 1}}, "PBEsol against r²SCAN": {"on_each_member's_sign": {"agree": 4, "disagree": 0}, "on_each_pair's_order": {"agree": 5, "disagree": 0, "too_close_to_tell": 1}, "mean_difference": 0.0875, "mean_absolute_difference_as_percent_of_the_mean_size": 6.5, "mean_absolute_difference_in_changes_between_members_as_percent_of_their_mean_size": 13.5}, "RPBE against r²SCAN": {"on_each_member's_sign": {"agree": 4, "disagree": 0}, "on_each_pair's_order": {"agree": 6, "disagree": 0}, "mean_difference": -0.195, "mean_absolute_difference_as_percent_of_the_mean_size": 14.4, "mean_absolute_difference_in_changes_between_members_as_percent_of_their_mean_size": 9.9}}}, {"quantity": "segregation energy of the lowest state, in eV (negative where it's bound)", "methods_and_checks": ["r²SCAN forms and saddles in the DFT code, from a learned potential's search, with the other methods as single points on those structures, scaled to their own lattices. They're at 0 K, with one defect in a small periodic cell. Each activation energy counts from the lowest state in its own cell, so a boundary that binds the mover can have a higher one than the crystal and still carry more. H, B, C, N and O were made to travel only as interstitials. This sort missed its lab check, of activation energies in metals. Differences between guests in one metal were off by 0.41 eV, or 148% of their measured size. Differences between metals' self-diffusion were off by 0.50 eV, or 54% of their measured size. Most guests' measurements are of the triple product, which includes segregation, and were compared with the route's top over the guest in the perfect crystal. The median of three of our higher-energy boundaries stood for a polycrystal. Each was taken in its easiest direction, though a real polycrystal needs the harder ones too."], "members": [{"member": "Σ3 (111)[1-10] symmetric tilt boundary", "r²SCAN": 0.0, "PBEsol": 0.0, "RPBE": 0.01}, {"member": "Σ11 (113)[1-10] symmetric tilt boundary", "r²SCAN": -0.44, "PBEsol": -0.44, "RPBE": -0.34}, {"member": "Σ5 (310)[001] symmetric tilt boundary", "note": "For Sb in place of Cu, with one Cu vacancy, at the boundary: in this narrow cell it can travel through its periodic image, by a closed row of displaced atoms or by leaving a part of itself behind, which is no lone defect's route. Such forms, and the hops whose proposed paths do so, were set aside. ", "r²SCAN": -1.0, "PBEsol": -1.03, "RPBE": -0.83}, {"member": "Σ5 (210)[001] symmetric tilt boundary", "note": "For Sb in place of Cu, with one Cu vacancy, at the boundary: in this narrow cell it can travel through its periodic image, by a closed row of displaced atoms or by leaving a part of itself behind, which is no lone defect's route. Such forms, and the hops whose proposed paths do so, were set aside. ", "r²SCAN": -0.97, "PBEsol": -1.03, "RPBE": -0.83}], "agreement": {"margin": 0.05, "all methods": {"on_each_member's_sign": {"agree": 3, "disagree": 0, "too_close_to_tell": 1}, "on_each_pair's_order": {"agree": 5, "disagree": 0, "too_close_to_tell": 1}}, "PBEsol against r²SCAN": {"on_each_member's_sign": {"agree": 3, "disagree": 0, "too_close_to_tell": 1}, "on_each_pair's_order": {"agree": 5, "disagree": 0, "too_close_to_tell": 1}, "mean_difference": -0.0225, "mean_absolute_difference_as_percent_of_the_mean_size": 3.7, "mean_absolute_difference_in_changes_between_members_as_percent_of_their_mean_size": 5.9}, "RPBE against r²SCAN": {"on_each_member's_sign": {"agree": 3, "disagree": 0, "too_close_to_tell": 1}, "on_each_pair's_order": {"agree": 5, "disagree": 0, "too_close_to_tell": 1}, "mean_difference": 0.105, "mean_absolute_difference_as_percent_of_the_mean_size": 17.4, "mean_absolute_difference_in_changes_between_members_as_percent_of_their_mean_size": 14.7}}}, {"quantity": "activation energy in the easiest direction less the perfect crystal's, in eV", "methods_and_checks": ["r²SCAN forms and saddles in the DFT code, from a learned potential's search, with the other methods as single points on those structures, scaled to their own lattices. They're at 0 K, with one defect in a small periodic cell. Each activation energy counts from the lowest state in its own cell, so a boundary that binds the mover can have a higher one than the crystal and still carry more. H, B, C, N and O were made to travel only as interstitials. This sort missed its lab check, of activation energies in metals. Differences between guests in one metal were off by 0.41 eV, or 148% of their measured size. Differences between metals' self-diffusion were off by 0.50 eV, or 54% of their measured size. Most guests' measurements are of the triple product, which includes segregation, and were compared with the route's top over the guest in the perfect crystal. The median of three of our higher-energy boundaries stood for a polycrystal. Each was taken in its easiest direction, though a real polycrystal needs the harder ones too."], "members": [{"member": "Σ3 (111)[1-10] symmetric tilt boundary"}, {"member": "Σ11 (113)[1-10] symmetric tilt boundary", "r²SCAN": -0.32, "PBEsol": -0.35, "RPBE": -0.31}, {"member": "Σ5 (310)[001] symmetric tilt boundary", "note": "For Sb in place of Cu, with one Cu vacancy, at the boundary: in this narrow cell it can travel through its periodic image, by a closed row of displaced atoms or by leaving a part of itself behind, which is no lone defect's route. Such forms, and the hops whose proposed paths do so, were set aside. ", "r²SCAN": -0.27, "PBEsol": -0.33, "RPBE": -0.24}, {"member": "Σ5 (210)[001] symmetric tilt boundary", "note": "For Sb in place of Cu, with one Cu vacancy, at the boundary: in this narrow cell it can travel through its periodic image, by a closed row of displaced atoms or by leaving a part of itself behind, which is no lone defect's route. Such forms, and the hops whose proposed paths do so, were set aside. ", "r²SCAN": -0.48, "PBEsol": -0.49, "RPBE": -0.44}]}, {"quantity": "activation energy of that mover's dilute flux in the easiest direction less the perfect crystal's, in eV (with the segregation energy counted)", "methods_and_checks": ["r²SCAN forms and saddles in the DFT code, from a learned potential's search, with the other methods as single points on those structures, scaled to their own lattices. They're at 0 K, with one defect in a small periodic cell. Each activation energy counts from the lowest state in its own cell, so a boundary that binds the mover can have a higher one than the crystal and still carry more. H, B, C, N and O were made to travel only as interstitials. This sort missed its lab check, of activation energies in metals. Differences between guests in one metal were off by 0.41 eV, or 148% of their measured size. Differences between metals' self-diffusion were off by 0.50 eV, or 54% of their measured size. Most guests' measurements are of the triple product, which includes segregation, and were compared with the route's top over the guest in the perfect crystal. The median of three of our higher-energy boundaries stood for a polycrystal. Each was taken in its easiest direction, though a real polycrystal needs the harder ones too."], "members": [{"member": "Σ3 (111)[1-10] symmetric tilt boundary"}, {"member": "Σ11 (113)[1-10] symmetric tilt boundary", "r²SCAN": -0.76, "PBEsol": -0.78, "RPBE": -0.65}, {"member": "Σ5 (310)[001] symmetric tilt boundary", "note": "For Sb in place of Cu, with one Cu vacancy, at the boundary: in this narrow cell it can travel through its periodic image, by a closed row of displaced atoms or by leaving a part of itself behind, which is no lone defect's route. Such forms, and the hops whose proposed paths do so, were set aside. ", "r²SCAN": -1.27, "PBEsol": -1.36, "RPBE": -1.07}, {"member": "Σ5 (210)[001] symmetric tilt boundary", "note": "For Sb in place of Cu, with one Cu vacancy, at the boundary: in this narrow cell it can travel through its periodic image, by a closed row of displaced atoms or by leaving a part of itself behind, which is no lone defect's route. Such forms, and the hops whose proposed paths do so, were set aside. ", "r²SCAN": -1.46, "PBEsol": -1.52, "RPBE": -1.27}]}]}